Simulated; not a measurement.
{"property": "binding of a point defect to a dislocation", "host": "Au", "host_structure": "fcc", "dislocation": "1/2⟨110⟩ edge dislocation", "burgers_vector": "1/2⟨110⟩, 2.89 Å long", "line": "⟨112⟩", "glide_plane": "{111}", "defect": "interstitial H", "series": ["Interstitials at the 1/2⟨110⟩ edge dislocation in Au, by defect", "Interstitial H at the dislocations of Au, by dislocation", "Interstitial H at the 1/2⟨110⟩ edge dislocation in fcc elements, by host"], "definition": "The defect's energy in the perfect crystal less that at its best place found at the core, each over the same cell without it, so that a positive value means attraction. The defect is defined by the atoms added and removed, and may take any shape.", "cell": "A periodic cell of 744 atoms, 10.0 Å long along the line, has two straight dislocations of opposite sign. Each lies 26 Å from the nearest other, and the cell was strained to cancel its mean normal stresses across the line, which leaves shear stresses of up to 0.5 GPa. Like dislocations repeat every 45 Å on a glide plane, which makes a split or spread core narrower than a lone one. One dislocation takes the defect.", "method": "Plane-wave PAW DFT in our DFT code, at 0 K, with no vibrations or spin–orbit coupling. Every run has a cutoff of 330 eV (the middle of its fade, and below the program's default for many elements), with our DFT code's larger frozen core for Au, and Gaussian smearing of 0.25 eV. PBEsol relaxed the structures, at its own lattice. The values in r²SCAN and RPBE are single points on those, scaled to each one's own volume. Each supercell's energy follows our DFT code's search for lower electronic states, magnetic ones included. The reference is a perfect supercell of 288 atoms with the same length along the line. Forces are under 0.02 eV/Å, with the atoms over 12 Å across the line from the defect held, on a 1×1×2 k-mesh that is shifted by a quarter step. Half-shifted meshes of 2×2×6 and 3×3×6 in the two cells, run from the same moments with no new search, change PBEsol's binding by +0.05 eV, which is added to each method's value. They also decide between places within 0.08 eV.", "search": "At the core the learned potential PET-MAD made 72 relaxations, from unlike hollows and other places and from random leaps. DFT relaxed 4 structures: the lowest of those. The perfect crystal was searched likewise, with 4 in DFT.", "known_errors": "This kind of calculation narrowly missed its check against measurements. r²SCAN gave 9 of 13 bindings within a factor of 1.5 (median error 18%), while H in Al, N in Fe, O in Ta and Ag in Al were 36 to 70% too weak. Differences between like cases had 13 of 16 signs right, but a median error of 53%, where 50% was allowed. That covers only the hosts Al, Fe, Ni, Cu, Ag, Ta and W. In a test with embedded-atom potentials, this cell bound a vacancy 16% more strongly in Al and 26% more strongly in Cu than a cell over twice as wide. In 5 DFT repeats, a line at least half as long again changed the binding by 0.015 eV (3%) on average. In 11 random cases, a search twice as wide and from another seed changed none by over 0.03 eV (3%). On nine bindings in Al, Cu, Mo and W, eight of them in smaller cells, r²SCAN in VASP differed by 0.012 eV (2%) on average, and by at most 0.035 eV (9%). On 27 in Al, Nb and Ta it differed by 0.029 eV (4%) on average, and most for Fe, whose moments differed too: by 0.12 eV (14%) in Ta, and by 0.23 eV in Nb, where our DFT code found no binding. In 58 tests of r²SCAN, PBEsol and RPBE on small cells, these settings gave forces within 0.5% of those at 600 eV with the default cores.", "binding_energy_eV": {"PBEsol": 0.2, "r²SCAN": 0.16, "RPBE": 0.14}, "agreement": "All find attraction. They span 0.06 eV, or 36% of their mean size.", "structures_in_PBEsol": {"about": "Of the main states. Atoms are given in Å from the guest, with z along the line, and at the core y normal to {111}. The crystal's nearest neighbours are 2.89 Å apart. An interstitial's clean site is the six nearest atoms of the clean cell. A Löwdin charge depends on its basis, and suits only a comparison of the two places.", "clean_core": {"atoms_unlike_the_crystal's_by_common_neighbour_analysis_in_5.00_ang_of_line": {"hcp": 10, "other": 9}}, "at_the_core": {"ang_from_the_core's_middle": 4.8, "side": "away from the extra half-plane (stretched)", "clean_site's_Voronoi_volume_percent_over_the_crystal's": 2.4, "nearest_atoms": "3 Au at 1.85–1.88 Å", "host_atoms_that_moved_over_0.3_bonds": 0, "Lowdin_charge_e": -0.21, "moment_added_to_the_cell_muB": 0.0, "atoms": ["H 0.00 0.00 0.00", "Au -1.62 0.15 0.88", "Au 0.13 0.18 -1.84", "Au 1.73 0.21 0.70", "Au 0.93 -2.27 -0.49", "Au 0.01 2.42 1.50", "Au -1.83 -2.26 -0.63", "Au -1.52 2.39 -0.98", "Au -0.45 -2.27 1.94", "Au 1.57 2.48 -1.04", "Au 0.07 0.16 3.26", "Au -3.06 0.14 -1.67", "Au 3.22 0.24 -1.87", "Au 2.30 -2.20 2.09", "Au -0.46 -2.27 -3.07", "Au -3.10 2.43 1.56", "Au 3.10 2.54 1.45", "Au 3.69 -2.12 -0.36", "Au 0.03 2.44 -3.53", "Au -3.21 -2.23 1.82", "Au 2.30 -2.19 -2.92"]}, "in_the_perfect_crystal": {"nearest_atoms": "4 Au at 1.87–1.88 Å", "host_atoms_that_moved_over_0.3_bonds": 0, "Lowdin_charge_e": -0.23, "moment_added_to_the_cell_muB": 0.0, "atoms": ["H 0.00 0.00 0.00", "Au -1.53 -0.63 -0.88", "Au 0.01 1.88 0.00", "Au 0.01 -0.63 1.77", "Au 1.54 -0.63 -0.87", "Au 0.01 -0.60 -3.32", "Au -1.44 1.77 2.50", "Au -2.89 1.77 0.00", "Au 0.01 -2.96 -1.65", "Au -1.44 1.77 -2.51", "Au -2.89 -0.59 1.67", "Au 1.45 1.77 2.50", "Au 1.45 1.77 -2.51", "Au 2.90 1.77 0.00", "Au -1.44 -2.96 0.85", "Au 1.46 -2.96 0.85", "Au 2.91 -0.60 1.67"]}}, "run_times": ["PBEsol relaxation of the host alone in the dipole's cell, with a search for lower electronic states, in our DFT code (744 atoms): 308 s on one H100.", "a search of a defect's sites and shapes, with the learned potential PET-MAD, 2 runs (288 to 744 atoms): 409 to 774 s each on 16 vCPUs (AMD EPYC).", "PBEsol relaxation of the defect in the dipole's cell, with a search for lower electronic states, in our DFT code, 4 runs (745 atoms): 235 to 255 s each on one H100.", "PBEsol single point of the host alone in the dipole's cell, on a finer mesh, in our DFT code (744 atoms): 249 s on one H100.", "PBEsol single point of the defect in the dipole's cell, on a finer mesh, in our DFT code (745 atoms): 246 s on one H100.", "r²SCAN single point of the defect in the dipole's cell, with a search for lower electronic states, in our DFT code (745 atoms): 339 s on one H100.", "r²SCAN single point of the host alone in the dipole's cell, with a search for lower electronic states, in our DFT code (744 atoms): 338 s on one H100.", "RPBE single point of the defect in the dipole's cell, with a search for lower electronic states, in our DFT code (745 atoms): 201 s on one H100.", "RPBE single point of the host alone in the dipole's cell, with a search for lower electronic states, in our DFT code (744 atoms): 200 s on one H100.", "PBEsol relaxation of the host alone in the perfect supercell, with a search for lower electronic states, in our DFT code (288 atoms): 30 s on one H100.", "PBEsol relaxation of the defect in the perfect supercell, with a search for lower electronic states, in our DFT code, 4 runs (289 atoms): 31 to 34 s each on one H100.", "PBEsol single point of the host alone in the perfect supercell, on a finer mesh, in our DFT code (288 atoms): 30 s on one H100.", "PBEsol single point of the defect in the perfect supercell, on a finer mesh, in our DFT code (289 atoms): 31 s on one H100.", "r²SCAN single point of the defect in the perfect supercell, with a search for lower electronic states, in our DFT code (289 atoms): 44 s on one H100.", "r²SCAN single point of the host alone in the perfect supercell, with a search for lower electronic states, in our DFT code (288 atoms): 42 s on one H100.", "RPBE single point of the defect in the perfect supercell, with a search for lower electronic states, in our DFT code (289 atoms): 27 s on one H100.", "RPBE single point of the host alone in the perfect supercell, with a search for lower electronic states, in our DFT code (288 atoms): 31 s on one H100."]}